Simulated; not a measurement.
{"property": "segregation of a dopant, solute or vacancy to a planar fault", "host": "SiC", "host_structure": "zinc-blende", "fault": "extrinsic stacking fault on (1 1 1)", "guest": "P on a site of C, at a charge of +1", "series": ["Guests on sites of C at the extrinsic stacking fault on (1 1 1) in zinc-blende SiC"], "definition": "A segregation energy is that of the cell with the guest at a site, less that with it at the reference, 11.6 Å from the fault's middle. A negative one means that the fault binds the guest. The cell has a uniform background of opposite charge, and no free carriers. The record is for this charge alone, which needn't be the stable one. The fault is polar: in r²SCAN an electron's potential energy steps by +0.253 eV across it, as the height rises towards the cation face. So a positive guest lies 0.253 eV higher anywhere below the fault, until free carriers screen the step. Its energies are shifted to count from the crystal on the other side, with the repeated cell's own field taken out. Every method takes r²SCAN's step, so they agree more than they otherwise would.", "method": "r²SCAN, with plane waves and PAW, in a fixed periodic cell of 240 sites, in which the faults lie 25 Å apart and the guest 10.7 Å from its images. The learned potential PET-MAD, which knows no charge, relaxed 24 starts, with the guest or its neighbours pushed off each site. r²SCAN relaxed every atom, from each ideal site, shaken and without symmetry. The plane waves faded out smoothly about a cutoff of 390 eV, with Gaussian smearing of 0.01 eV, and energies are taken to zero width. The k-mesh was 2×2×1, shifted off Γ. The DFT code's search for lower electronic states ran on each final structure, and included magnetic ones. HSE06 and PBEsol repeated the main sites as single points on r²SCAN's structures, at 390 and 390 eV. The structures were scaled by 1.000 for PBEsol, which brings the pure host to that functional's own volume. There is no spin–orbit coupling, and no vibration or temperature. Neighbours are listed out to 2.30 Å, or to 1.22 times the nearest one's distance if that is more.", "known_errors": "No segregation energy has been checked against a measurement. Wider or longer cells moved ten guests' energies by 0.003 eV (3%) on average, and at most by 0.019. A search with about three times the starts, and harder shakes, changed one of 32 cases drawn at random by over 0.01 eV: an interstitial H, by 0.08. None of those guests had a lone pair.", "segregation_energy_on_the_site_nearest_the_fault's_middle_eV": {"r2SCAN": 0.084, "HSE06": 0.084, "PBEsol": 0.08}, "agreement": "The methods agree on the sign. They span 0.004, or 5% of their mean size.", "lowest_site_near_the_fault": {"height_ang": 3.47, "segregation_energy_eV": {"r2SCAN": 0.034, "HSE06": 0.038, "PBEsol": 0.034}}, "sites": [{"height_ang": 0.94, "segregation_energy_eV": {"r2SCAN": 0.084, "HSE06": 0.084, "PBEsol": 0.08}, "r2SCAN": {"without_the_guest": {"stacking": "cubic", "neighbours_ang": "4 Si at 1.888", "bader_charge_e": -2.89}, "neighbours_ang": "4 Si at 2.148", "move_off_the_site_ang": 0.03, "bader_charge_e": -2.18, "gap_on_a_mesh_that_misses_the_band_edges_eV": 2.3}}, {"height_ang": -1.57, "segregation_energy_eV": {"r2SCAN": 0.161, "HSE06": 0.169, "PBEsol": 0.16}, "r2SCAN": {"without_the_guest": {"stacking": "hexagonal", "neighbours_ang": "3 Si at 1.885, 1 Si at 1.893", "bader_charge_e": -2.89}, "neighbours_ang": "3 Si at 2.144, 1 Si at 2.158", "move_off_the_site_ang": 0.0, "bader_charge_e": -2.17, "gap_on_a_mesh_that_misses_the_band_edges_eV": 2.22}}, {"height_ang": 3.47, "segregation_energy_eV": {"r2SCAN": 0.034, "HSE06": 0.038, "PBEsol": 0.034}, "r2SCAN": {"without_the_guest": {"stacking": "hexagonal", "neighbours_ang": "3 Si at 1.885, 1 Si at 1.893", "bader_charge_e": -2.89}, "neighbours_ang": "3 Si at 2.144, 1 Si at 2.159", "move_off_the_site_ang": 0.0, "bader_charge_e": -2.17, "gap_on_a_mesh_that_misses_the_band_edges_eV": 2.26}}, {"height_ang": -4.1, "segregation_energy_eV": {"r2SCAN": 0.245}, "r2SCAN": {"without_the_guest": {"stacking": "cubic", "neighbours_ang": "4 Si at 1.888", "bader_charge_e": -2.89}, "neighbours_ang": "4 Si at 2.146", "move_off_the_site_ang": 0.01, "bader_charge_e": -2.18, "gap_on_a_mesh_that_misses_the_band_edges_eV": 2.06}}, {"height_ang": 11.01, "segregation_energy_eV": {"r2SCAN": -0.001}, "r2SCAN": {"without_the_guest": {"stacking": "cubic", "neighbours_ang": "4 Si at 1.886", "bader_charge_e": -2.89}, "neighbours_ang": "3 Si at 2.143, 1 Si at 2.149", "move_off_the_site_ang": 0.0, "bader_charge_e": -2.18, "gap_on_a_mesh_that_misses_the_band_edges_eV": 1.94}}, {"height_ang": -11.64, "role": "the reference", "stands_at_eV": 0.253, "r2SCAN": {"without_the_guest": {"stacking": "cubic", "neighbours_ang": "4 Si at 1.886", "bader_charge_e": -2.89}, "neighbours_ang": "3 Si at 2.143, 1 Si at 2.149", "move_off_the_site_ang": 0.0, "bader_charge_e": -2.18, "gap_on_a_mesh_that_misses_the_band_edges_eV": 1.89}}], "clean_fault_r2SCAN": {"energy_mJ_per_m2": -1.5, "expansion_along_the_normal_ang": 0.015, "volume_for_each_site_ang3": 10.34}, "perfect_crystal_r2SCAN": {"space_group": "F-43m (216)", "unstrained_cell_to_which_the_indices_refer": {"a_ang": 4.356, "b_ang": 4.356, "c_ang": 4.356, "alpha": 90.0, "beta": 90.0, "gamma": 90.0}, "bulk_modulus_at_fixed_shape_and_sites_GPa": 227, "unstrained_gap_eV": 1.72}, "structures_r2SCAN": {"about": "The atoms are those nearest the guest, in Å from it, with z along the fault's normal.", "cell_ang": [[9.241, -5.336, 0.0], [0.0, 10.671, 0.0], [0.0, 0.0, 25.167]], "at_a_height_of_0.94_ang": ["P 0.000 0.000 0.000", "Si 1.744 1.007 0.745", "Si 0.000 -2.014 0.745", "Si -1.744 1.007 0.745", "Si 0.000 0.000 -2.151", "C -1.570 -0.906 -2.537", "C 1.570 -0.906 -2.537", "C 0.000 1.813 -2.537", "C 1.566 2.710 0.025", "C 3.130 0.001 0.025", "C -1.564 -2.711 0.025", "C 1.564 -2.711 0.025", "C -3.130 0.001 0.025", "C -1.566 2.710 0.025", "C -1.567 0.905 2.595", "C 1.567 0.905 2.595", "C 0.000 -1.810 2.595", "Si 0.000 0.000 3.182"], "at_the_reference": ["P 0.000 0.000 0.000", "Si -1.747 -1.009 0.724", "Si 1.747 -1.009 0.724", "Si 0.000 2.018 0.724", "Si 0.000 0.000 -2.149", "C 1.564 2.711 0.005", "C 3.130 -0.001 0.005", "C -1.566 -2.710 0.005", "C 1.566 -2.710 0.005", "C -3.130 -0.001 0.005", "C -1.564 2.711 0.005", "C 1.568 0.905 -2.559", "C 0.000 -1.810 -2.559", "C -1.567 0.905 -2.559", "C -1.566 -0.904 2.569", "C 1.567 -0.904 2.569", "C 0.000 1.809 2.569"]}, "run_times": ["r²SCAN relaxation of the perfect crystal, in the DFT code (2 atoms): 8 s on 8 vCPUs (AMD EPYC).", "r²SCAN relaxation of a fault, with single points of it and of the perfect crystal, in the DFT code, 2 runs (20 to 38 atoms): 52 to 78 s each on 16 vCPUs (AMD EPYC, Intel Xeon 6975P-C).", "a search of a guest's sites and forms on the learned potential PET-MAD (240 atoms): 150 s on 16 vCPUs (Intel Xeon).", "r²SCAN runs of the wide cell without a guest, in the DFT code, 2 runs (240 atoms): 10 to 117 s each on 16 vCPUs (AMD EPYC, AMD EPYC 9755).", "r²SCAN relaxation and single point of a guest at one site, in the DFT code, 6 runs (240 atoms): 127 to 254 s each on 16 vCPUs (AMD EPYC, Intel Xeon).", "HSE06 single points on r²SCAN's structures, in the DFT code (240 atoms): 41 s on one H100.", "PBEsol search for the perfect crystal's volume, in the DFT code (2 atoms): 3 s on 8 vCPUs (AMD EPYC).", "PBEsol single points on r²SCAN's structures, in the DFT code, 4 runs (240 atoms): 75 to 102 s each on 16 vCPUs (AMD EPYC 9755)."]}